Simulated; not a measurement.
{"material": "Fd-3m Y₂Ti₂O₇(100) on Pca2₁ HfO₂(100)", "family": "junctions of semiconductors and insulators", "design": {"substrate": "HfO2 Pca2_1", "film": "Y2Ti2O7", "fit": 1}, "method": "One abrupt interface between two stoichiometric slabs in vacuum, at 0 K, with the film strained to the substrate. Indices are on the axes of each space group's standard setting. Each crystal was relaxed beforehand in r²SCAN+rVV10 in VASP. The learned potential PET-MAD ranked its faces and endings, and with D3 chose the arrangement, and but for magnetic metals and some other magnets set the film's thinning and inner displacements and each slab's far face, which DFT holds as they are. r²SCAN+rVV10 in our DFT code (PAW, 480 eV, dipole correction) relaxed up to 6 Å on each side of the interface, and the same atoms of each slab alone, for up to three pairs of endings. The values are those of the pair with the highest work of separation less the cost of its two cuts, which is the potential's less what the bare slabs gain in DFT. Band edges are those of the unstrained bulk crystals in HSE06, plus any spin–orbit shift from r²SCAN in VASP, lined up by the atoms' potentials in each slab's middle, and followed to the interface along any field there.", "check_against_measurements": {"summary": "The valence offsets were compared with published measurements on 103 pairs, whatever face was measured, and the conduction offsets on 40, many of them derived from measured gaps. They were 0.91 and 0.93 eV off (root mean square). Half of the valence offsets were within 0.38 eV, but 19 missed by over 1 eV, and the worst by 3.9 eV. Sorted afterwards, those with a face that is said to be made neutral by a partly filled plane, or with a warning of a field, did no better than predicting no change, and those with a gap of over 6 eV were about 1.2 eV off. The work and the dipole are unchecked. About a fifth of the library was added after this comparison: most of its magnets, ordered alloys and semimetals, every crystal of over 24 atoms, and those with Pr, Nd or a noble gas.", "properties": {"valence offset": {"bar": "missed, with a mean error in a change of 0.92 eV, against a bar of 0.35 and 1.76 for predicting no change", "least_change_taken_as_resolved": "0.95 eV"}, "conduction offset": {"bar": "missed, with a mean error in a change of 0.70 eV, against a bar of 0.35 and 1.42 for predicting no change", "least_change_taken_as_resolved": "0.95 eV"}}}, "known_limit": "Our DFT code often warns that a k-mesh, which is shifted off Γ, lacks the crystal's symmetry. For 107 bulk crystals with that warning, the HSE06 gaps were within 0.1 eV of VASP's. Its effect on the slabs is untested.", "warnings": ["Nothing tests how far the two crystals would react in time, or whether this interface could be grown. Other faces, endings or oxygen contents can give very different values."], "caution": "Some of these results are doubtful; see the notes after them.", "substrate": {"formula": "HfO2", "space_group": "Pca2_1", "lattice_lengths_A": [5.223, 5.015, 5.037], "face": "(100)", "cells_in_the_ending": 1, "outer_planes_before_relaxing": "O, O at 0.5 Å, Hf at 1.1 Å, Hf at 1.4 Å (the cut goes through a plane of O₂, and leaves it partly filled, with O)", "on_the_relaxed_bare_face": "each element's outermost atom lies at a depth of 0.0 Å for O and 0.9 Å for Hf", "hse06_gap_eV": 6.04, "r2scan_rvv10_gap_without_spin_orbit_coupling_eV": 4.95, "spin_orbit_coupling_included": true, "bare_ionisation_energy_eV": 8.79, "bare_electron_affinity_eV": 2.75}, "film": {"formula": "Y2Ti2O7", "space_group": "Fd-3m", "lattice_lengths_A": [10.079, 10.079, 10.079], "face": "(100)", "cells_in_the_ending": 1, "outer_planes_before_relaxing": "O₂, YTi at 1.3 Å, O at 2.1 Å, O₃ at 2.5 Å (the cut goes through a plane of O₅, and leaves it partly filled, with O₂)", "on_the_relaxed_bare_face": "each element's outermost atom lies at a depth of 0.0 Å for O, 0.9 Å for Y and 0.9 Å for Ti", "note": "The lattice lengths are the unstrained crystal's, and the bare levels the strained film's.", "hse06_gap_eV": 4.5, "r2scan_rvv10_gap_without_spin_orbit_coupling_eV": 3.29, "spin_orbit_coupling_included": true, "bare_ionisation_energy_eV": 8.95, "bare_electron_affinity_eV": 4.45}, "fit": "1 cell of Y₂Ti₂O₇(100) on 2 of HfO₂(100), with [01-1] along [011], in 50.5 Å² and 172 atoms; the film is strained by −0.1% and −0.5% in the plane and +0.3% along its normal", "values": {"valence_offset_eV": -0.91, "conduction_offset_eV": -2.45, "work_of_separation_J_per_m2": 2.06, "shortest_distance_across_A": 1.98, "interface_dipole_eV": -0.76, "alignment": "staggered (type II), with the lower conduction edge in Y₂Ti₂O₇ and the higher valence edge in HfO₂"}, "standard_errors": {}, "definitions": {"valence_offset_eV": "The film's valence edge less the substrate's.", "conduction_offset_eV": "The film's conduction edge less the substrate's.", "work_of_separation_J_per_m2": "The energy to part the interface into two relaxed slabs, with the film still strained.", "shortest_distance_across_A": "The shortest distance between an atom of the substrate and one of the film.", "interface_dipole_eV": "How far joining raises the film's levels against the substrate's, from where a common vacuum level puts them."}, "search": ["the learned potential PET-MAD, with D3's dispersion, relaxed 64 placings of 2 pairs of endings, and has a work of separation of 2.11 J/m² for this one", "HfO₂ ends, before relaxing and in one cell of its face, in O, O at 0.5 Å, Hf at 1.1 Å, Hf at 1.4 Å (the cut goes through a plane of O₂, and leaves it partly filled, with O)", "Y₂Ti₂O₇ ends, before relaxing and in one cell of its face, in O₂, YTi at 1.3 Å, O at 2.1 Å, O₃ at 2.5 Å (the cut goes through a plane of O₅, and leaves it partly filled, with O₂)"], "other_endings": ["in the same DFT with Y₂Ti₂O₇ ending in O, YTi at 1.3 Å, O at 2.1 Å, O₄ at 2.5 Å (the cut goes through a plane of O₅, and leaves it partly filled, with O), which ranks 0.22 J/m² behind: valence offset +1.17 eV, conduction offset −0.37 eV, dipole −0.48 eV and work of separation 1.72 J/m², with a bare ionisation energy of 7.14 eV for Y₂Ti₂O₇ and O–Hf nearest across (its joined cell's furthest atom, of O, moved 0.87 Å)"], "bonding": "shortest distance across 1.98 Å (Ti–O, the film's atom first); contacts within 1.17 times their covalent radii and 0.7 Å of both atoms' shortest: Ti–O 2.0 per nm² at 1.98 Å, O–Hf 7.9 per nm² at 2.15–2.33 Å, Y–O 4.0 per nm² at 2.25–2.36 Å", "structure": {"cell_A": [[5.015, 5.037, 0.0], [-5.015, 5.037, 0.0], [0.0, 0.0, 53.76]], "symbols": "O O Hf Hf O O O O Hf Hf O O O O Hf Hf O O O O Hf Hf O O O O Hf Hf O O O O Hf Hf O O O O Hf Hf O O O O Hf Hf O O O O Hf Hf O O O O Hf Hf O O O O Hf Hf O O O O Hf Hf O O O O Hf Hf O O O O Hf Hf O O O O Y Ti O O O O O Y Y Ti Ti O O O O O O O Y Y Ti Ti O O O O O O O Y Y Ti Ti O O O O O O O Y Y Ti Ti O O O O O O O Y Y Ti Ti O O O O O O O Y Y Ti Ti O O O O O O O Y Y Ti Ti O O O O O Y Ti O O", "substrate_atoms": 84, "positions_from_the_learned_potential_A": [[0.01, 8.85, 6.58], [-2.55, 6.16, 6.77], [1.2, 2.53, 7.52], [-1.22, 4.99, 7.7], [2.72, 3.43, 8.39], [0.08, 1.29, 8.63], [0.11, 3.79, 9.17], [-2.28, 5.88, 9.51], [-1.2, 7.55, 10.11], [-3.84, 5.01, 10.43], [2.18, 3.27, 11.0], [-0.18, 6.3, 11.43], [-0.19, 8.81, 11.73], [-2.87, 5.73, 12.22], [1.17, 2.52, 12.74], [-1.17, 5.04, 13.08], [2.87, 3.21, 13.6], [0.2, 1.26, 14.13], [0.2, 3.78, 14.29], [-2.15, 5.73, 14.83], [-1.17, 7.56, 15.35], [-3.85, 5.04, 15.69], [2.15, 3.21, 16.21], [-0.2, 6.3, 16.75], [-0.2, 8.82, 16.9], [-2.87, 5.73, 17.44], [1.17, 2.52, 17.96], [-1.17, 5.04, 18.3], [2.87, 3.21, 18.82], [0.19, 1.26, 19.31], [0.18, 3.78, 19.64], [-2.17, 5.79, 19.98], [-1.15, 7.53, 20.59], [-3.83, 5.04, 20.86], [2.28, 3.33, 21.55], [-0.15, 6.31, 21.91], [-0.13, 8.83, 22.19], [-2.73, 5.87, 22.46], [1.33, 2.41, 23.32], [-1.27, 5.07, 23.54], [2.59, 3.68, 24.27], [-0.14, 1.46, 24.49], [0.01, 3.82, 6.58], [2.46, 6.16, 6.77], [1.2, 7.57, 7.52], [3.79, 4.99, 7.7], [-2.29, 3.43, 8.39], [0.08, 6.32, 8.63], [0.11, 8.83, 9.17], [2.74, 5.88, 9.51], [-1.2, 2.52, 10.11], [1.18, 5.01, 10.43], [-2.84, 3.27, 11.0], [-0.18, 1.26, 11.43], [-0.19, 3.77, 11.73], [2.15, 5.73, 12.22], [1.17, 7.56, 12.74], [3.85, 5.04, 13.08], [-2.15, 3.21, 13.6], [0.2, 6.3, 14.13], [0.2, 8.82, 14.29], [2.87, 5.73, 14.83], [-1.17, 2.52, 15.35], [1.17, 5.04, 15.69], [-2.87, 3.21, 16.21], [-0.2, 1.26, 16.75], [-0.2, 3.78, 16.9], [2.15, 5.73, 17.44], [1.17, 7.56, 17.96], [3.85, 5.04, 18.3], [-2.15, 3.21, 18.82], [0.21, 6.29, 19.32], [0.2, 8.81, 19.53], [2.85, 5.76, 20.07], [-1.19, 2.49, 20.62], [1.18, 5.04, 21.01], [-2.76, 3.34, 21.51], [-0.1, 1.28, 21.89], [-0.04, 3.81, 22.46], [2.24, 5.96, 22.72], [1.2, 7.62, 23.34], [3.88, 5.05, 23.44], [-2.28, 3.5, 24.21], [0.01, 6.33, 24.52], [2.3, 6.9, 47.18], [-0.52, 4.07, 47.17], [1.21, 5.17, 46.25], [-1.69, 3.03, 46.26], [-2.77, 4.11, 45.12], [0.05, 6.32, 44.92], [-0.14, 3.3, 44.84], [3.05, 6.5, 44.85], [2.38, 3.98, 44.43], [1.19, 7.7, 43.74], [-1.32, 5.16, 43.74], [1.04, 2.89, 43.57], [3.47, 5.33, 43.57], [-0.09, 1.42, 42.8], [-2.6, 3.94, 42.37], [-2.56, 6.87, 42.6], [2.35, 6.07, 42.37], [-0.5, 8.95, 42.6], [0.3, 4.02, 42.37], [-0.1, 6.47, 41.85], [-3.89, 5.23, 41.23], [-1.39, 2.73, 41.12], [1.15, 5.22, 41.02], [-1.32, 7.69, 41.25], [2.39, 3.97, 40.35], [-0.12, 1.45, 39.89], [-0.12, 8.55, 39.89], [-0.11, 4.42, 39.89], [-2.17, 6.48, 39.9], [1.94, 6.49, 39.9], [-2.62, 3.97, 39.44], [1.14, 2.71, 38.63], [3.64, 5.23, 38.63], [1.14, 7.75, 38.63], [-1.37, 5.23, 38.63], [-0.11, 6.49, 37.82], [2.39, 3.97, 37.37], [2.39, 6.94, 37.37], [-2.63, 6.03, 37.37], [-0.57, 3.97, 37.37], [0.34, 9.0, 37.37], [-0.12, 1.45, 36.91], [1.14, 5.23, 36.11], [-1.37, 7.75, 36.1], [-3.88, 5.23, 36.1], [-1.37, 2.71, 36.1], [-2.62, 3.97, 35.3], [-0.12, 6.49, 34.84], [-0.12, 3.51, 34.84], [-0.11, 9.46, 34.84], [2.84, 6.48, 34.84], [-3.08, 6.49, 34.84], [2.39, 3.97, 34.39], [1.14, 7.75, 33.58], [-1.37, 5.23, 33.58], [1.14, 2.71, 33.58], [3.64, 5.23, 33.58], [-0.11, 1.45, 32.77], [-2.62, 3.97, 32.31], [-2.62, 6.94, 32.32], [2.39, 6.03, 32.32], [-0.57, 9.01, 32.31], [0.34, 3.97, 32.31], [-0.12, 6.49, 31.86], [-3.92, 5.26, 31.12], [-1.39, 2.7, 30.98], [1.18, 5.16, 30.97], [-1.36, 7.73, 31.2], [2.41, 3.95, 30.35], [-0.1, 1.42, 29.85], [-0.13, 8.59, 29.84], [-0.06, 4.35, 29.63], [-2.21, 6.5, 29.85], [2.0, 6.44, 29.62], [-2.58, 3.91, 29.33], [1.22, 2.64, 28.49], [3.69, 5.14, 28.49], [0.98, 7.84, 28.63], [-1.47, 5.39, 28.64], [-0.1, 6.46, 27.86], [2.56, 3.79, 27.32], [-2.65, 5.86, 27.34], [0.49, 8.99, 27.29], [-0.18, 1.5, 27.11], [-1.2, 7.58, 25.97], [-4.16, 5.5, 25.93], [0.16, 9.07, 24.82], [-2.71, 6.2, 24.93]], "relaxed_positions_A": [[0.01, 8.85, 6.58], [-2.55, 6.16, 6.77], [1.2, 2.53, 7.52], [-1.22, 4.99, 7.7], [2.72, 3.43, 8.39], [0.08, 1.29, 8.63], [0.11, 3.79, 9.17], [-2.28, 5.88, 9.51], [-1.2, 7.55, 10.11], [-3.84, 5.01, 10.43], [2.18, 3.27, 11.0], [-0.18, 6.3, 11.43], [-0.19, 8.81, 11.73], [-2.87, 5.73, 12.22], [1.17, 2.52, 12.74], [-1.17, 5.04, 13.08], [2.87, 3.21, 13.6], [0.2, 1.26, 14.13], [0.2, 3.78, 14.29], [-2.15, 5.73, 14.83], [-1.17, 7.56, 15.35], [-3.85, 5.04, 15.69], [2.15, 3.21, 16.21], [-0.2, 6.3, 16.75], [-0.2, 8.82, 16.9], [-2.87, 5.73, 17.44], [1.17, 2.52, 17.96], [-1.17, 5.04, 18.3], [2.87, 3.21, 18.82], [0.19, 1.26, 19.31], [0.18, 3.78, 19.64], [-2.17, 5.79, 19.99], [-1.15, 7.54, 20.58], [-3.83, 5.05, 20.85], [2.27, 3.33, 21.55], [-0.16, 6.32, 21.92], [-0.14, 8.84, 22.18], [-2.75, 5.87, 22.47], [1.33, 2.42, 23.3], [-1.27, 5.07, 23.53], [2.6, 3.67, 24.27], [-0.14, 1.47, 24.49], [0.01, 3.82, 6.58], [2.46, 6.16, 6.77], [1.2, 7.57, 7.52], [3.79, 4.99, 7.7], [-2.29, 3.43, 8.39], [0.08, 6.32, 8.63], [0.11, 8.83, 9.17], [2.74, 5.88, 9.51], [-1.2, 2.52, 10.11], [1.18, 5.01, 10.43], [-2.84, 3.27, 11.0], [-0.18, 1.26, 11.43], [-0.19, 3.77, 11.73], [2.15, 5.73, 12.22], [1.17, 7.56, 12.74], [3.85, 5.04, 13.08], [-2.15, 3.21, 13.6], [0.2, 6.3, 14.13], [0.2, 8.82, 14.29], [2.87, 5.73, 14.83], [-1.17, 2.52, 15.35], [1.17, 5.04, 15.69], [-2.87, 3.21, 16.21], [-0.2, 1.26, 16.75], [-0.2, 3.78, 16.9], [2.15, 5.73, 17.44], [1.17, 7.56, 17.96], [3.85, 5.04, 18.3], [-2.15, 3.21, 18.82], [0.22, 6.28, 19.33], [0.2, 8.81, 19.53], [2.86, 5.75, 20.08], [-1.19, 2.5, 20.61], [1.18, 5.05, 21.01], [-2.77, 3.34, 21.51], [-0.11, 1.29, 21.89], [-0.04, 3.82, 22.46], [2.23, 5.96, 22.73], [1.2, 7.63, 23.33], [3.87, 5.06, 23.42], [-2.28, 3.5, 24.22], [0.0, 6.34, 24.53], [2.29, 6.91, 47.18], [-0.53, 4.07, 47.17], [1.21, 5.18, 46.25], [-1.69, 3.04, 46.26], [-2.77, 4.11, 45.12], [0.05, 6.32, 44.92], [-0.15, 3.31, 44.84], [3.05, 6.51, 44.85], [2.38, 3.98, 44.43], [1.19, 7.7, 43.74], [-1.32, 5.17, 43.74], [1.04, 2.89, 43.57], [3.47, 5.33, 43.57], [-0.09, 1.43, 42.8], [-2.6, 3.95, 42.37], [-2.56, 6.88, 42.6], [2.34, 6.08, 42.37], [-0.5, 8.95, 42.6], [0.3, 4.02, 42.37], [-0.1, 6.48, 41.85], [-3.89, 5.24, 41.23], [-1.39, 2.73, 41.12], [1.14, 5.22, 41.02], [-1.32, 7.7, 41.25], [2.39, 3.97, 40.35], [-0.12, 1.45, 39.89], [-0.12, 8.56, 39.89], [-0.12, 4.43, 39.89], [-2.18, 6.49, 39.9], [1.94, 6.5, 39.9], [-2.63, 3.97, 39.44], [1.13, 2.71, 38.63], [3.64, 5.23, 38.63], [1.13, 7.75, 38.63], [-1.38, 5.23, 38.63], [-0.12, 6.49, 37.82], [2.39, 3.97, 37.37], [2.39, 6.95, 37.37], [-2.63, 6.04, 37.37], [-0.58, 3.98, 37.37], [0.33, 9.01, 37.36], [-0.12, 1.46, 36.91], [1.13, 5.23, 36.11], [-1.37, 7.75, 36.1], [-3.88, 5.23, 36.1], [-1.38, 2.71, 36.1], [-2.63, 3.97, 35.3], [-0.12, 6.49, 34.84], [-0.12, 3.52, 34.84], [-0.12, 9.47, 34.84], [2.84, 6.49, 34.84], [-3.08, 6.5, 34.84], [2.39, 3.97, 34.39], [1.13, 7.75, 33.58], [-1.38, 5.23, 33.58], [1.13, 2.71, 33.58], [3.64, 5.23, 33.58], [-0.12, 1.45, 32.77], [-2.63, 3.97, 32.31], [-2.62, 6.95, 32.32], [2.39, 6.04, 32.32], [-0.58, 9.01, 32.31], [0.33, 3.97, 32.31], [-0.12, 6.49, 31.86], [-3.91, 5.26, 31.11], [-1.39, 2.71, 30.98], [1.16, 5.18, 30.95], [-1.37, 7.74, 31.18], [2.41, 3.96, 30.37], [-0.1, 1.42, 29.85], [-0.14, 8.6, 29.83], [-0.07, 4.36, 29.64], [-2.22, 6.51, 29.85], [2.0, 6.44, 29.63], [-2.59, 3.93, 29.36], [1.21, 2.64, 28.48], [3.69, 5.15, 28.48], [0.97, 7.86, 28.62], [-1.48, 5.39, 28.63], [-0.12, 6.49, 27.88], [2.56, 3.79, 27.34], [-2.65, 5.86, 27.34], [0.48, 9.0, 27.29], [-0.18, 1.5, 27.11], [-1.2, 7.6, 25.96], [-4.17, 5.51, 25.89], [0.15, 9.08, 24.81], [-2.71, 6.21, 24.93]], "largest_force_eV_per_A": 0.038}, "notes_on_the_results": {"warnings": ["HfO₂'s bare levels, and so the dipole, are those of its partly filled plane, and may be far from a real surface's. So may the line-up, where the crystals hardly bond.", "Y₂Ti₂O₇'s bare levels, and so the dipole, are those of its partly filled plane, and may be far from a real surface's. So may the line-up, where the crystals hardly bond."]}, "run_times": ["structure search with the learned potential PET-MAD and D3 (172 atoms): 638 s on 16 vCPUs (AMD EPYC).", "r²SCAN+rVV10 potentials and edges of a bulk crystal in our DFT code, 2 runs (12 to 22 atoms): 8 to 10 s each on 16 vCPUs (AMD EPYC, Intel Xeon).", "HSE06 band edges of a bulk crystal in our DFT code (12 atoms): 11 s on 16 vCPUs (AMD EPYC).", "HSE06 band edges of a bulk crystal in our DFT code (22 atoms): 8 s on 60 vCPUs (AMD EPYC).", "r²SCAN+rVV10 relaxation of a slab in our DFT code, 5 runs (84 to 172 atoms): 57 to 412 s each on 16 vCPUs (AMD EPYC, Intel Xeon).", "r²SCAN+rVV10 single point of a slab in our DFT code, 5 runs (84 to 172 atoms): 66 to 502 s each on 16 vCPUs (AMD EPYC, Intel Xeon)."]}